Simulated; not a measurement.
{"subject": "Segregation of Mg to the Σ3 (111)[1-10] symmetric tilt boundary of Rh (fcc)", "series": ["Guests at the Σ3 (111)[1-10] symmetric tilt boundary of Rh (fcc), in which the guest changes", "Mg at the grain boundaries of Rh (fcc), in which the boundary changes", "Mg at the Σ3 (111)[1-10] symmetric tilt boundary of fcc metals, in which the host changes"], "method": "Plane-wave PAW r²SCAN, at a cutoff of 450 eV, with no spin–orbit coupling, zero-point energy or entropy. The periodic cell has 144 sites and one guest for every 0.75 nm² of the boundary, 9.3 Å from its images. Its size is fixed, and its second boundary, whose atoms are held, is 13.2 Å away. The learned potential PET-MAD proposed forms at the boundary from 15 starts. r²SCAN relaxed 2 of those forms, mostly the likeliest to be lowest. The perfect crystal, in a cell of 108 sites, was searched likewise. The starts had the guest both on sites and in holes, and an atom that it replaces goes to the perfect crystal. A guest beside a vacancy wasn't tried, and a large one may lie lower there. Relaxations ran to 0.015 eV/Å, looser than the program's default, on 6 k-points with a Gaussian smearing of 0.25 eV. Each energy is a single point on 30 k-points, at a smearing of 0.15 eV, with a search for lower electronic states, extrapolated to no smearing. In those the program solves a few k-points and interpolates to the rest, which isn't its default, and the search's trials take a coarser mesh. The other cells' meshes are about as dense. The other methods are such single points on r²SCAN's lowest structures, scaled to their own volume of Rh: PBEsol (360 eV, lengths × 0.9943) and RPBE (360 eV, lengths × 1.0142). Neighbours are an element's atoms up to 1.25 times as far as its nearest. A segregation energy is a form's energy less that of the guest's lowest form in the perfect crystal, so a negative one means that the boundary binds it. Whether the guest would dissolve or precipitate isn't tested.", "known_errors": "In our tests on 14 cases in metals, twice the area moved the lowest segregation energy by 0.04 eV on average (6% of the mean size, and at most 0.20 eV), and the change in the work of separation by 0.05 eV on average (5% of the mean size, and at most 0.39 eV). Harder searches on other potentials found a form over 0.05 eV lower, in the bulk or at the boundary, in none of 40 random cases, and on the faces in 1 of 40.", "lab_check": "This sort missed its lab check, of segregation energies in metals. Differences between guests' enthalpies in one metal were off by 0.43 eV, or 139% of their measured size. The median of three of our higher-energy boundaries stood for a polycrystal. Ours is the lowest site's energy at 0 K, while a measurement is made hot, and averages over many sites.", "clean_boundary": {"method": "r²SCAN", "crystal": "fcc", "sigma": 3, "disorientation_deg": 60.0, "energy_J_m2": 0.133, "excess_volume_A": 0.0, "work_of_separation_J_m2": 4.39, "roomiest_hole_radius_A": 1.9, "roomiest_hole_radius_in_the_bulk_A": 1.9, "repeat_in_coincidence_cells": 1, "found_by": "A search of 3,485 trials on interatomic potentials, ranked by the learned PET-MAD, varied the grains' slide, the boundary's number of atoms and its repeat, at the crystal's composition. r²SCAN relaxed the lowest candidates, and this is the lowest of those that ended soundly, or the simplest that ties with it."}, "in_the_perfect_crystal": [{"form": "in place of Rh", "r²SCAN": {"site_without_the_guest": {"neighbours": "12 Rh at a mean 2.69 Å", "Voronoi_volume_A3": 13.7}, "guest_to_neighbours_A": {"Rh": [2.7, 2.7, 2.7, 2.7, 2.7, 2.7, 2.7, 2.7, 2.7, 2.7, 2.7, 2.7]}, "guest_Voronoi_volume_A3": 14.0, "largest_move_of_the_host_A": 0.02, "guest_Bader_charge_e": 1.62}}], "at_the_boundary": [{"form": "in place of Rh, 2.2 Å from the plane", "such_places_per_nm2": 31.98, "r²SCAN": {"site_without_the_guest": {"neighbours": "12 Rh at a mean 2.69 Å", "Voronoi_volume_A3": 13.7}, "guest_to_neighbours_A": {"Rh": [2.69, 2.69, 2.69, 2.69, 2.69, 2.69, 2.7, 2.7, 2.7, 2.71, 2.71, 2.71]}, "guest_Voronoi_volume_A3": 13.9, "largest_move_of_the_host_A": 0.03, "guest_Bader_charge_e": 1.62, "segregation_energy_eV": -0.1}}, {"form": "in place of Rh, on the plane", "such_places_per_nm2": 15.99, "r²SCAN": {"site_without_the_guest": {"neighbours": "12 Rh at a mean 2.69 Å", "Voronoi_volume_A3": 13.8}, "guest_to_neighbours_A": {"Rh": [2.7, 2.7, 2.7, 2.7, 2.7, 2.7, 2.7, 2.7, 2.7, 2.7, 2.7, 2.7]}, "guest_Voronoi_volume_A3": 14.0, "largest_move_of_the_host_A": 0.02, "guest_Bader_charge_e": 1.61, "segregation_energy_eV": -0.1}}], "lowest_form": {"segregation_energy_eV": {"r²SCAN": -0.1, "PBEsol": -0.09, "RPBE": -0.08}, "agreement": "The methods agree on the sign. In r²SCAN, PBEsol and RPBE the boundary binds the guest. They span 0.02 eV, or 20% of the largest."}, "cohesion": {"method": "The cell is parted at the weakest cut that was found for the clean boundary (others may be as weak) by 13 Å of vacuum, with a dipole correction, and relaxed. The change in the work of separation is the guest's energy on the faces less that in its lowest form at the boundary (Rice and Wang's measure), so a positive one strengthens it and a negative one embrittles it. This is ideal brittle parting, with no plasticity, and it matters only as far as the guest gathers there. r²SCAN relaxed 2 of the potential's forms on the faces.", "lab_check": "This sort passed its lab check, of the sign of a guest's effect on cohesion in metals. Most of those measurements are loose, and the size of the change is unchecked.", "doubts": ["Some of these results are doubtful; see the notes after them."], "with_the_guest_in_its_lowest_form_on_or_just_under_either_face": {"form": "in place of Rh, 0.4 Å beyond the outermost plane of a face", "r²SCAN": {"site_without_the_guest": {"neighbours": "9 Rh at a mean 2.68 Å"}, "guest_off_that_site_A": 0.38, "guest_to_neighbours_A": {"Rh": [2.75, 2.75, 2.75, 2.75, 2.75, 2.75, 2.94, 2.94, 2.94]}, "largest_move_of_the_host_A": 0.04, "guest_Bader_charge_e": 1.55, "change_in_work_function_eV": -0.19, "segregation_energy_eV": -0.65}, "change_in_work_of_separation_eV_per_guest": {"r²SCAN": -0.55, "PBEsol": -0.69, "RPBE": -0.46}, "at_this_coverage": {"r²SCAN": {"J_m2": -0.12, "percent_of_the_clean_work": -2.7}}, "agreement": "The methods agree on the sign. In r²SCAN, PBEsol and RPBE it lowers the work of separation of the boundary. They span 0.23 eV, or 33% of the largest."}, "with_the_guest_left_where_that_cut_finds_it": "the same form", "notes_on_the_results": {"doubts": ["In r²SCAN, on the faces, the cell without the guest is magnetic, which may be an artefact."]}}, "structure": {"about": "The lowest form at the boundary, relaxed in r²SCAN, in Å, from the guest outwards. The boundary is normal to z.", "cell": [[8.062, 4.655, 0.0], [-8.062, 4.655, 0.0], [0.0, 0.0, 26.337]], "atoms": "Mg 0.00 0.00 0.00; Rh 1.35 -2.33 -0.01; Rh -1.35 2.33 -0.01; Rh -1.35 -2.33 -0.01; Rh -2.69 0.00 -0.01; Rh 1.35 2.33 -0.01; Rh 2.69 0.00 -0.01; Rh 1.35 -0.78 2.20; Rh 0.00 1.56 2.20; Rh -1.36 -0.78 2.20; Rh 0.00 -1.56 -2.22; Rh -1.35 0.78 -2.22; Rh 1.35 0.78 -2.22; Rh 2.68 1.55 2.18; Rh -2.68 1.55 2.18; Rh 0.00 -3.10 2.18; Rh -2.68 -1.55 -2.19; Rh 2.68 -1.54 -2.19; Rh 0.00 3.09 -2.19; Rh 0.00 0.00 4.37; Rh 1.34 3.88 2.19; Rh 4.03 -0.78 2.19; Rh -4.03 -0.78 2.19; Rh 4.03 2.33 -0.01; Rh -4.03 2.33 -0.01; Rh -1.34 -3.88 -2.20; Rh -4.03 0.78 -2.20; Rh 4.03 0.78 -2.20; Rh -1.34 -0.77 -4.40; Rh 1.34 -0.77 -4.40; Rh 0.00 1.55 -4.40; Rh -1.35 2.33 4.39; Rh 1.34 -2.33 4.39; Rh -1.34 -2.33 4.39; Rh -2.69 0.00 4.39; Rh 2.69 0.00 4.39; Rh 1.35 2.33 4.39; Rh -5.37 0.00 -0.01; Rh 5.38 0.00 -0.01; Rh 0.00 -3.11 -4.41; Rh -2.69 1.56 -4.41; Rh 2.70 1.56 -4.41; Rh 5.37 1.55 2.19; Rh -5.38 1.55 2.19; Rh -5.37 -1.55 -2.20; Rh 5.37 -1.55 -2.20; Rh -2.68 -3.10 -4.40; Rh -4.03 -0.77 -4.40; Rh 2.68 -3.10 -4.40; Rh -1.34 3.88 -4.40; Rh 4.03 -0.77 -4.40; Rh 1.35 3.88 -4.40; Rh 0.00 -4.65 4.39; Rh -4.03 2.33 4.39; Rh -4.03 -2.33 4.39; Rh 0.00 0.00 -6.59; Rh 0.00 -1.55 6.58; Rh -1.34 0.78 6.58; Rh 1.34 0.78 6.58; Rh -5.37 0.00 4.39; Rh 5.38 0.00 4.39; Rh 6.72 -0.78 2.19; Rh -6.72 0.77 -2.20; Rh -1.34 -2.32 -6.60; Rh -2.68 0.00 -6.60; Rh 1.35 -2.32 -6.60; Rh -1.34 2.33 -6.60; Rh 2.69 0.00 -6.60; Rh 1.35 2.33 -6.60; Rh -2.69 -1.55 6.58; Rh 0.00 3.10 6.58; Rh 2.69 -1.55 6.58; Rh -1.34 -3.88 6.58; Rh -4.03 0.78 6.58; Rh 4.03 0.78 6.58; Rh 8.06 0.00 -0.01; Rh 0.00 -4.65 -6.59; Rh -4.03 2.33 -6.59; Rh -4.03 -2.33 -6.59; Rh -5.37 0.00 -6.60; Rh 5.38 0.00 -6.60; Rh -5.37 -1.55 6.58; Rh 5.38 -1.55 6.58; Rh -1.34 -0.77 8.77; Rh 1.35 -0.77 8.77; Rh 0.00 1.55 8.77; Rh 0.01 -1.55 -8.78; Rh -1.34 0.78 -8.78; Rh 1.35 0.78 -8.78; Rh 0.00 -3.10 8.77; Rh -2.68 1.55 8.77; Rh 2.69 1.55 8.77; Rh -2.68 -1.55 -8.78; Rh 2.69 -1.55 -8.78; Rh 0.01 3.11 -8.78; Rh -6.72 0.78 6.58; Rh -2.68 -3.10 8.77; Rh -4.03 -0.77 8.77; Rh 2.69 -3.10 8.77; Rh 4.03 -0.77 8.77; Rh -1.34 -3.88 -8.78; Rh -4.03 0.78 -8.78; Rh 1.35 -3.88 -8.78; Rh 4.04 0.78 -8.78; Rh -5.37 -1.55 -8.78; Rh 5.38 -1.55 -8.78; Rh 0.00 0.00 10.97; Rh -6.72 -0.77 8.77; Rh 6.72 -0.77 8.77; Rh -1.34 -0.77 -10.98; Rh 1.35 -0.77 -10.98; Rh 0.01 1.56 -10.98; Rh -1.34 -2.32 10.97; Rh -2.68 0.00 10.97; Rh 1.35 -2.32 10.97; Rh -1.34 2.33 10.97; Rh 2.69 0.00 10.97; Rh 1.35 2.33 10.97; Rh 0.01 -3.10 -10.98; Rh -2.68 1.56 -10.98; Rh 2.69 1.56 -10.98; Rh -4.02 -0.77 -10.98; Rh -2.68 -3.10 -10.98; Rh 2.69 -3.10 -10.98; Rh 4.04 -0.77 -10.98; Rh -4.03 -2.32 10.97; Rh 0.00 -4.65 10.97; Rh 4.04 -2.32 10.97; Rh -5.37 0.00 10.97; Rh 5.38 0.00 10.97; Rh -6.71 -0.77 -10.98; Rh 6.73 -0.77 -10.98; Rh 0.00 -1.55 13.15; Rh -1.34 0.78 13.15; Rh 1.35 0.78 13.15; Rh -2.68 -1.55 13.15; Rh 2.69 -1.55 13.15; Rh 0.00 3.11 13.15; Rh -1.34 -3.88 13.15; Rh -4.03 0.78 13.15; Rh 1.35 -3.88 13.15; Rh 4.04 0.78 13.15; Rh -5.37 -1.55 13.15; Rh 5.38 -1.55 13.15"}, "run_times": ["relaxations with the learned potential PET-MAD, which propose the guest's sites, 3 runs (108 to 144 atoms): 101 to 218 s each on 16 vCPUs (AMD EPYC).", "r²SCAN relaxation, 7 runs (108 to 144 atoms): 100 to 960 s each on 8 vCPUs (AMD EPYC, Intel Xeon).", "r²SCAN single point, with a search for lower electronic states, in the DFT code, 2 runs (108 to 144 atoms): 33 to 108 s each on one H200.", "r²SCAN single point, with a search for lower electronic states, in the DFT code, 3 runs (108 to 144 atoms): 465 to 2,279 s each on 16 vCPUs (AMD EPYC, Intel Xeon).", "PBEsol stresses of the perfect crystal, for its lattice, in the DFT code (1 atoms): 6 s on 16 vCPUs (AMD EPYC).", "PBEsol single point, with a search for lower electronic states, in the DFT code, 2 runs (108 atoms): 144 to 258 s each on 8 vCPUs (AMD EPYC).", "RPBE stresses of the perfect crystal, for its lattice, in the DFT code (1 atoms): 5 s on 16 vCPUs (AMD EPYC).", "RPBE single point, with a search for lower electronic states, in the DFT code, 2 runs (108 atoms): 247 to 452 s each on 8 vCPUs (AMD EPYC).", "r²SCAN single point, with a search for lower electronic states, in the DFT code, 2 runs (144 atoms): 61 to 186 s each on one H100.", "PBEsol single point, with a search for lower electronic states, in the DFT code (144 atoms): 1,232 s on 16 vCPUs (Intel Xeon).", "PBEsol single point, with a search for lower electronic states, in the DFT code, 2 runs (144 atoms): 31 to 54 s each on one H200.", "RPBE single point, with a search for lower electronic states, in the DFT code (144 atoms): 1,480 s on 16 vCPUs (Intel Xeon).", "RPBE single point, with a search for lower electronic states, in the DFT code, 2 runs (144 atoms): 31 to 49 s each on one H200.", "r²SCAN relaxation, 3 runs (144 atoms): 736 to 2,555 s each on 16 vCPUs (AMD EPYC, Intel Xeon, Intel Xeon 6975P-C).", "r²SCAN relaxation (144 atoms): 48 s on one H100.", "PBEsol single point, with a search for lower electronic states, in the DFT code (144 atoms): 29 s on one H100.", "RPBE single point, with a search for lower electronic states, in the DFT code (144 atoms): 32 s on one H100."]}